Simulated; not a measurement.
{"subject": "Diffusion of B along the Σ5 (310)[001] symmetric tilt boundary of Rh (fcc)", "series": ["Solutes and the host's own atoms diffusing along the Σ5 (310)[001] symmetric tilt boundary of Rh (fcc), in which the moving element changes", "Diffusion of B along grain boundaries of Rh (fcc), in which the boundary changes", "Diffusion of B along the Σ5 (310)[001] symmetric tilt boundary of metals, in which the host changes"], "method": "Plane-wave PAW r²SCAN, at a cutoff of 450 eV, with no spin–orbit coupling, zero-point energy, tunnelling or entropy. The periodic cell has 152 sites and one defect, 9.7 Å from its images. Its size is fixed, as are the atoms at its second boundary, 11.8 Å away. The perfect crystal's cell has 108 sites, and meshes that are about as dense. A learned potential proposed the defect's forms and the hops between them, some of several atoms at once, within about 4.5 Å of the boundary. An optimiser of ours then relaxed on r²SCAN's forces the forms that might be lowest, and the forms and saddles of the lowest routes, aiming at 0.03 eV/Å, on 4 k-points and with a Gaussian smearing of 0.25 eV. Those runs had no spin. Hops in which atoms pass from site to site in a ring round the cell were left out. Each relaxed hop was traced from end to end, in steps that move no atom by more than about 1 Å, so a short one may have no points but its ends and its top. No frequencies were calculated. Each energy is a single point on 28 k-points, with a search for lower electronic states, extrapolated from a smearing of 0.15 eV. There the program solves a few k-points and interpolates to the rest, and the search's trials take a coarser mesh. The other methods are such single points on r²SCAN's deciding structures, on 28 k-points, scaled to their own volume of Rh: PBEsol (360 eV, lengths × 0.9943) and RPBE (360 eV, lengths × 1.0142). Lengths, charges and moments are r²SCAN's. A route is a chain of hops that carries B on without end, at least partly along the named direction, and its migration barrier is its highest point over that defect's lowest form. Each activation energy counts from the lowest state in its own cell, so where the boundary binds the mover it can have a higher one than the crystal and still carry more. An activation energy adds the cost of forming that defect from the lowest state of B in the same cell, with the host's atoms taken from or given to the perfect crystal. B was made to travel only as an interstitial.", "known_errors": "In random cases without a gap, a second search, twice as hard and on another potential, changed the easiest direction's value by 0.03 eV on average (2% of the mean value), and by over 0.1 eV in 4 of 32, and the other direction's by 0.02 eV on average (1% of the mean value), and by over 0.1 eV in 3 of 32. In tests, mostly of metals' grain boundaries, a new search in a cell of about twice the area changed the easiest direction's value by 0.15 eV on average (8% of the mean value), and by over 0.1 eV in 7 of 12, and the other direction's by 0.13 eV on average (6% of the mean value), and by over 0.1 eV in 3 of 11. One ordered boundary or interface at 0 K isn't a real one, which is more disordered and has many routes.", "lab_check": "This sort missed its lab check, of activation energies in metals. Differences between guests in one metal were off by 0.41 eV, or 148% of their measured size. Differences between metals' self-diffusion were off by 0.50 eV, or 54% of their measured size. Most guests' measurements are of the triple product, which includes segregation, and were compared with the route's top over the guest in the perfect crystal. The median of three of our higher-energy boundaries stood for a polycrystal. Each was taken in its easiest direction, though a real polycrystal needs the harder ones too.", "clean_boundary": {"method": "r²SCAN", "crystal": "fcc", "sigma": 5, "disorientation_deg": 36.87, "energy_J_m2": 1.458, "excess_volume_A": 0.35, "work_of_separation_J_m2": 4.14, "roomiest_hole_radius_A": 2.08, "roomiest_hole_radius_in_the_bulk_A": 1.9, "repeat_in_coincidence_cells": 1, "found_by": "A search of 3,467 trials on interatomic potentials, ranked by the learned PET-MAD, varied the grains' slide, the boundary's number of atoms and its repeat, at the crystal's composition. r²SCAN relaxed the lowest candidates, and this is the lowest of those that ended soundly, or the simplest that ties with it."}, "in_the_perfect_crystal": [{"defect": "B on a site", "searched": {"PET-MAD": {"starts": 5, "forms": 1}, "r²SCAN": {"forms": 1}}, "forms": [{"form": "A", "B": {"neighbours_A": {"Rh": [2.03, 2.03, 2.03, 2.03]}, "next_atom_beyond_those_A": 2.49, "Voronoi_volume_A3": 12.1, "from_the_nearest_Rh_site_A": 1.3, "Bader_charge_e": 0.33}, "over_the_lowest_form_eV": {"r²SCAN": 0.0}}], "lowest_form_over_the_lowest_state_of_B_here_eV": {"r²SCAN": 1.23, "PBEsol": 1.35, "RPBE": 1.25}}, {"defect": "B as an interstitial", "searched": {"PET-MAD": {"starts": 23, "forms": 2, "paths": 8}, "r²SCAN": {"forms": 2, "paths": 1, "further_tops_looked_at": 4}}, "forms": [{"form": "A", "B": {"neighbours_A": {"Rh": [2.03, 2.03, 2.03, 2.03, 2.03, 2.03]}, "next_atom_beyond_those_A": 3.32, "Voronoi_volume_A3": 8.3, "Bader_charge_e": 0.31}, "over_the_lowest_form_eV": {"r²SCAN": 0.0}}], "lowest_form_over_the_lowest_state_of_B_here_eV": {"r²SCAN": 0.0, "PBEsol": 0.0, "RPBE": 0.0}, "main_hops": [{"hop": 1, "between_forms": ["A", "A"], "atoms_that_move_A": [["B", 2.69]], "B_at_the_top": {"neighbours_A": {"Rh": [1.88, 1.88, 1.88, 1.98]}, "next_atom_beyond_those_A": 2.97, "Voronoi_volume_A3": 10.0, "Bader_charge_e": 0.87}, "top_over_its_two_ends_eV": {"r²SCAN": [2.17, 2.17]}, "top_over_the_lowest_form_eV": {"r²SCAN": 2.17}}], "lowest_route_in_any_direction": {"hops_in_a_repeat": 1, "repeat_A": 2.69, "highest_hop": 1, "migration_barrier_eV": {"r²SCAN": 2.17, "PBEsol": 2.31, "RPBE": 2.04}}}], "at_the_boundary": [{"defect": "B on a site", "searched": {"PET-MAD": {"starts": 23, "forms": 7}, "r²SCAN": {"forms": 1}}, "forms": [{"form": "A", "B": {"height_A": 0.97, "neighbours_A": {"Rh": [2.08, 2.17, 2.22, 2.22, 2.52, 2.53, 2.54]}, "next_atom_beyond_those_A": 2.97, "Voronoi_volume_A3": 11.4, "from_the_nearest_Rh_site_A": 0.4, "Bader_charge_e": 0.19}, "over_the_lowest_form_eV": {"r²SCAN": 0.0}}], "lowest_form_over_the_lowest_state_of_B_here_eV": {"r²SCAN": 1.37, "PBEsol": 1.44, "RPBE": 1.3}}, {"defect": "B as an interstitial", "searched": {"PET-MAD": {"starts": 69, "forms": 8, "paths": 48}, "r²SCAN": {"forms": 4, "paths": 5, "further_tops_looked_at": 1}}, "forms": [{"form": "A", "B": {"height_A": 0.76, "neighbours_A": {"Rh": [2.06, 2.1, 2.18, 2.2, 2.2]}, "next_atom_beyond_those_A": 2.51, "Voronoi_volume_A3": 9.9, "Bader_charge_e": 0.22}, "over_the_lowest_form_eV": {"r²SCAN": 0.0}}, {"form": "B", "B": {"height_A": 0.87, "neighbours_A": {"Rh": [2.03, 2.04, 2.05, 2.06, 2.12, 2.13]}, "next_atom_beyond_those_A": 2.81, "Voronoi_volume_A3": 8.9, "Bader_charge_e": 0.25}, "over_the_lowest_form_eV": {"r²SCAN": 0.33}}, {"form": "C", "B": {"height_A": 0.35, "neighbours_A": {"Rh": [2.0, 2.01, 2.04, 2.04, 2.14]}, "next_atom_beyond_those_A": 2.93, "Voronoi_volume_A3": 10.3, "Bader_charge_e": 0.35}, "over_the_lowest_form_eV": {"r²SCAN": 0.38}}, {"form": "D", "B": {"height_A": 2.1, "neighbours_A": {"Rh": [2.04, 2.07, 2.1, 2.1, 2.16]}, "next_atom_beyond_those_A": 2.74, "Voronoi_volume_A3": 10.4, "Bader_charge_e": 0.29}, "host_atoms_well_off_their_sites": 1, "over_the_lowest_form_eV": {"r²SCAN": 0.64}}], "lowest_form_over_the_lowest_state_of_B_here_eV": {"r²SCAN": 0.0, "PBEsol": 0.0, "RPBE": 0.0}, "main_hops": [{"hop": 1, "between_forms": ["A", "C"], "atoms_that_move_A": [["B", 1.31]], "B_at_the_top": {"height_A": 0.01, "neighbours_A": {"Rh": [1.98, 1.98, 2.1, 2.1]}, "next_atom_beyond_those_A": 2.47, "Voronoi_volume_A3": 10.3, "Bader_charge_e": 0.31}, "top_over_its_two_ends_eV": {"r²SCAN": [0.43, 0.05]}, "top_over_the_lowest_form_eV": {"r²SCAN": 0.43}}, {"hop": 2, "between_forms": ["A", "C"], "atoms_that_move_A": [["B", 2.35]], "B_at_the_top": {"height_A": 0.61, "neighbours_A": {"Rh": [1.92, 1.92, 2.08, 2.08]}, "next_atom_beyond_those_A": 2.67, "Voronoi_volume_A3": 10.7, "Bader_charge_e": 0.48}, "top_over_its_two_ends_eV": {"r²SCAN": [0.96, 0.59]}, "top_over_the_lowest_form_eV": {"r²SCAN": 0.96}}, {"hop": 3, "between_forms": ["B", "D"], "atoms_that_move_A": [["B", 2.29], ["Rh", 0.95]], "B_at_the_top": {"height_A": 1.4, "neighbours_A": {"Rh": [1.94, 2.0, 2.01]}, "next_atom_beyond_those_A": 2.38, "Voronoi_volume_A3": 11.2, "Bader_charge_e": 0.42}, "top_over_its_two_ends_eV": {"r²SCAN": [0.8, 0.48]}, "top_over_the_lowest_form_eV": {"r²SCAN": 1.12}}], "lowest_route_along_[001]": {"hops_in_a_repeat": 2, "repeat_A": {"[001]": 3.8, "[1-30]": 0.0}, "highest_hop": 3, "migration_barrier_eV": {"r²SCAN": 1.12, "PBEsol": 1.29, "RPBE": 1.05}}, "lowest_route_along_[1-30]": {"hops_in_a_repeat": 4, "repeat_A": {"[001]": 0.0, "[1-30]": 6.01}, "highest_hop": 2, "migration_barrier_eV": {"r²SCAN": 0.96, "PBEsol": 1.13, "RPBE": 0.89}}}], "result": {"in the perfect crystal": {"carried_in_r²SCAN_by": "B as an interstitial", "activation_energy_eV": {"r²SCAN": 2.17, "PBEsol": 2.31, "RPBE": 2.04}}, "along [001]": {"carried_in_r²SCAN_by": "B as an interstitial", "activation_energy_eV": {"r²SCAN": 1.12, "PBEsol": 1.29, "RPBE": 1.05}}, "along [1-30]": {"carried_in_r²SCAN_by": "B as an interstitial", "activation_energy_eV": {"r²SCAN": 0.96, "PBEsol": 1.13, "RPBE": 0.89}}, "segregation_energy_eV_negative_if_bound": {"r²SCAN": -1.08, "PBEsol": -1.28, "RPBE": -0.92}, "easiest_top_over_the_lowest_state_in_the_perfect_crystal_eV": {"r²SCAN": -0.12, "PBEsol": -0.15, "RPBE": -0.03}, "easiest_direction_less_the_perfect_crystal_eV": {"r²SCAN": -1.2, "PBEsol": -1.18, "RPBE": -1.15}, "agreement": "The methods agree on the sign. In r²SCAN, PBEsol and RPBE the activation energy is lower along the boundary. They span 0.05 eV, or 4% of the largest.", "with_the_segregation_energy_counted": {"about": "That difference plus the segregation energy is the change in the activation energy of the flux of B, while it's dilute and in equilibrium with the perfect crystal. A strongly bound one soon fills its sites, and then gains less.", "easiest_direction_less_the_perfect_crystal_eV": {"r²SCAN": -2.28, "PBEsol": -2.46, "RPBE": -2.08}, "agreement": "The methods agree on the sign. In r²SCAN, PBEsol and RPBE that flux has a lower activation energy along the boundary. They span 0.38 eV, or 15% of the largest."}, "log10_rates": {"about": "The common logarithm of (kT/h) exp(−E/kT), per second, with that activation energy as E. The prefactor is assumed, and entropies and correlation are left out, so it may be off by a few powers of ten.", "at_100_C": {"easiest direction": {"r²SCAN": -0.1, "PBEsol": -2.4, "RPBE": 0.9, "spread": 3.3}, "perfect crystal": {"r²SCAN": -16.4, "PBEsol": -18.3, "RPBE": -14.7, "spread": 3.6}}, "at_400_C": {"easiest direction": {"r²SCAN": 6.0, "PBEsol": 4.7, "RPBE": 6.5, "spread": 1.8}, "perfect crystal": {"r²SCAN": -3.1, "PBEsol": -4.1, "RPBE": -2.1, "spread": 2.0}}}}, "structures": {"of": "B as an interstitial, at the boundary, relaxed in r²SCAN", "cell_A": [[7.6012, 6.0093, 0.0], [-7.6012, 6.0093, 0.0], [0.0, 0.0, 23.541]], "boundary_at_z_A": 11.77, "symbols": "Rh Rh Rh Rh Rh Rh Rh Rh Rh Rh Rh Rh Rh Rh Rh Rh Rh Rh Rh Rh Rh Rh Rh Rh Rh Rh Rh Rh Rh Rh Rh Rh Rh Rh Rh Rh Rh Rh Rh Rh Rh Rh Rh Rh Rh Rh Rh Rh Rh Rh Rh Rh Rh Rh Rh Rh Rh Rh Rh Rh Rh Rh Rh Rh Rh Rh Rh Rh Rh Rh Rh Rh Rh Rh Rh Rh Rh Rh Rh Rh Rh Rh Rh Rh Rh Rh Rh Rh Rh Rh Rh Rh Rh Rh Rh Rh Rh Rh Rh Rh Rh Rh Rh Rh Rh Rh Rh Rh Rh Rh Rh Rh Rh Rh Rh Rh Rh Rh Rh Rh Rh Rh Rh Rh Rh Rh Rh Rh Rh Rh Rh Rh Rh Rh Rh Rh Rh Rh Rh Rh Rh Rh Rh Rh Rh Rh Rh Rh Rh Rh Rh Rh B", "lowest_form_A": [[-1.9, 8.8, 0.58], [-3.8, 6.89, 0.99], [-1.9, 11.11, 1.77], [-1.9, 8.11, 21.77], [-3.8, 9.9, 22.55], [-1.9, 11.8, 22.96], [1.9, 2.79, 0.58], [0.0, 0.88, 0.99], [1.9, 5.11, 1.77], [1.9, 2.1, 21.77], [0.0, 3.89, 22.55], [1.9, 5.79, 22.96], [1.9, 8.8, 0.58], [0.0, 6.89, 0.99], [1.9, 11.11, 1.77], [1.9, 8.11, 21.77], [0.0, 9.9, 22.55], [1.9, 11.8, 22.96], [5.7, 8.8, 0.58], [3.8, 6.89, 0.99], [5.7, 11.11, 1.77], [5.7, 8.11, 21.77], [3.8, 9.9, 22.55], [5.7, 11.8, 22.96], [-3.8, 9.31, 2.26], [-1.9, 7.52, 2.85], [-3.8, 11.71, 3.48], [-1.9, 9.91, 4.1], [-3.8, 8.11, 4.68], [-1.9, 6.32, 5.26], [-3.8, 10.52, 5.88], [-1.9, 8.72, 6.49], [-3.8, 6.93, 7.08], [-1.9, 11.14, 7.65], [-3.81, 9.34, 8.28], [-1.9, 7.53, 8.89], [-3.81, 11.74, 9.49], [-1.9, 9.93, 9.99], [-3.81, 8.14, 10.75], [-1.9, 6.25, 11.16], [-1.92, 9.23, 12.35], [-3.81, 11.12, 12.76], [-1.93, 6.9, 13.55], [-3.81, 8.7, 14.05], [-1.9, 10.49, 14.63], [-3.82, 6.3, 15.28], [-1.9, 8.11, 15.9], [-3.8, 9.9, 16.46], [-1.9, 11.69, 17.05], [-3.8, 7.5, 17.66], [-1.9, 9.31, 18.29], [-3.8, 11.1, 18.86], [-1.9, 6.89, 19.44], [-3.8, 8.7, 20.06], [-1.9, 10.51, 20.7], [-3.8, 6.3, 21.28], [0.0, 3.3, 2.26], [1.9, 1.51, 2.85], [-0.0, 5.7, 3.48], [1.9, 3.9, 4.11], [0.0, 2.1, 4.68], [1.9, 0.32, 5.25], [-0.0, 4.51, 5.88], [1.9, 2.7, 6.5], [-0.0, 0.92, 7.08], [1.9, 5.13, 7.65], [-0.0, 3.32, 8.29], [1.89, 1.51, 8.91], [-0.0, 5.71, 9.47], [1.9, 3.92, 10.01], [-0.0, 2.12, 10.78], [1.9, 0.22, 11.19], [1.9, 3.19, 12.36], [-0.0, 5.06, 12.72], [1.9, 0.88, 13.55], [-0.0, 2.66, 14.06], [1.9, 4.47, 14.64], [-0.0, 0.28, 15.27], [1.9, 2.1, 15.89], [-0.0, 3.9, 16.46], [1.9, 5.69, 17.04], [-0.0, 1.49, 17.67], [1.9, 3.3, 18.28], [-0.0, 5.09, 18.86], [1.9, 0.88, 19.44], [-0.0, 2.69, 20.06], [1.9, 4.5, 20.69], [-0.0, 0.29, 21.28], [0.0, 9.31, 2.26], [1.9, 7.52, 2.85], [-0.0, 11.71, 3.48], [1.9, 9.91, 4.1], [0.0, 8.11, 4.68], [1.9, 6.32, 5.26], [-0.0, 10.54, 5.86], [1.9, 8.72, 6.49], [-0.0, 6.93, 7.07], [1.9, 11.14, 7.65], [-0.0, 9.36, 8.24], [1.9, 7.53, 8.89], [-0.0, 11.73, 9.5], [1.9, 9.93, 9.98], [-0.0, 8.16, 10.74], [1.9, 6.24, 11.16], [1.92, 9.23, 12.35], [-0.01, 11.14, 12.75], [1.92, 6.9, 13.55], [-0.0, 8.71, 14.05], [1.89, 10.49, 14.63], [-0.0, 6.29, 15.28], [1.9, 8.11, 15.9], [-0.0, 9.91, 16.48], [1.89, 11.69, 17.05], [-0.0, 7.5, 17.66], [1.9, 9.31, 18.29], [-0.0, 11.11, 18.87], [1.9, 6.89, 19.44], [-0.0, 8.7, 20.06], [1.9, 10.51, 20.7], [-0.0, 6.3, 21.28], [3.8, 9.31, 2.26], [5.7, 7.52, 2.85], [3.8, 11.71, 3.48], [5.7, 9.91, 4.11], [3.8, 8.11, 4.68], [5.7, 6.32, 5.26], [3.8, 10.52, 5.88], [5.7, 8.71, 6.5], [3.8, 6.93, 7.07], [5.7, 11.14, 7.65], [3.8, 9.34, 8.28], [5.7, 7.52, 8.91], [3.8, 11.74, 9.49], [5.7, 9.93, 10.01], [3.8, 8.14, 10.75], [5.69, 6.23, 11.19], [5.69, 9.19, 12.36], [3.8, 11.12, 12.76], [5.69, 6.89, 13.55], [3.8, 8.7, 14.05], [5.69, 10.48, 14.64], [3.81, 6.29, 15.28], [5.7, 8.11, 15.89], [3.8, 9.9, 16.46], [5.7, 11.7, 17.04], [3.8, 7.5, 17.66], [5.7, 9.31, 18.28], [3.8, 11.1, 18.86], [5.7, 6.89, 19.44], [3.8, 8.7, 20.06], [5.7, 10.51, 20.69], [3.8, 6.3, 21.28], [-0.0, 7.15, 12.53]], "top_of_the_easiest_route_A": [[-1.9, 8.8, 0.58], [-3.8, 6.89, 0.99], [-1.9, 11.11, 1.77], [-1.9, 8.11, 21.77], [-3.8, 9.9, 22.55], [-1.9, 11.8, 22.96], [1.9, 2.79, 0.58], [0.0, 0.88, 0.99], [1.9, 5.11, 1.77], [1.9, 2.1, 21.77], [0.0, 3.89, 22.55], [1.9, 5.79, 22.96], [1.9, 8.8, 0.58], [0.0, 6.89, 0.99], [1.9, 11.11, 1.77], [1.9, 8.11, 21.77], [0.0, 9.9, 22.55], [1.9, 11.8, 22.96], [5.7, 8.8, 0.58], [3.8, 6.89, 0.99], [5.7, 11.11, 1.77], [5.7, 8.11, 21.77], [3.8, 9.9, 22.55], [5.7, 11.8, 22.96], [-3.8, 9.31, 2.26], [-1.9, 7.51, 2.85], [-3.8, 11.7, 3.47], [-1.9, 9.9, 4.09], [-3.8, 8.1, 4.67], [-1.9, 6.31, 5.25], [-3.8, 10.51, 5.87], [-1.91, 8.7, 6.48], [-3.81, 6.9, 7.06], [-1.91, 11.12, 7.63], [-3.82, 9.31, 8.26], [-1.94, 7.49, 8.86], [-3.81, 11.71, 9.49], [-1.93, 9.91, 9.95], [-3.82, 8.11, 10.75], [-1.89, 6.22, 11.18], [-1.92, 9.21, 12.32], [-3.82, 11.16, 12.79], [-1.89, 6.9, 13.56], [-3.8, 8.72, 14.05], [-1.91, 10.53, 14.66], [-3.8, 6.32, 15.27], [-1.92, 8.13, 15.92], [-3.81, 9.92, 16.47], [-1.91, 11.72, 17.05], [-3.81, 7.51, 17.67], [-1.9, 9.33, 18.3], [-3.8, 11.11, 18.87], [-1.9, 6.9, 19.44], [-3.8, 8.7, 20.07], [-1.9, 10.52, 20.7], [-3.8, 6.31, 21.28], [0.0, 3.3, 2.26], [1.9, 1.5, 2.84], [-0.0, 5.69, 3.48], [1.9, 3.89, 4.1], [0.0, 2.09, 4.67], [1.9, 0.3, 5.24], [-0.0, 4.5, 5.87], [1.89, 2.68, 6.49], [-0.0, 0.89, 7.07], [1.9, 5.1, 7.64], [-0.0, 3.28, 8.27], [1.89, 1.48, 8.91], [-0.0, 5.64, 9.46], [1.9, 3.89, 10.0], [-0.0, 2.1, 10.79], [1.9, 0.19, 11.18], [1.91, 3.21, 12.36], [-0.01, 5.1, 12.77], [1.9, 0.9, 13.54], [-0.0, 2.7, 14.04], [1.9, 4.5, 14.63], [-0.0, 0.31, 15.26], [1.9, 2.12, 15.89], [-0.0, 3.9, 16.47], [1.9, 5.7, 17.05], [-0.0, 1.5, 17.67], [1.9, 3.31, 18.29], [-0.0, 5.1, 18.86], [1.9, 0.89, 19.45], [-0.0, 2.7, 20.07], [1.9, 4.51, 20.69], [-0.0, 0.3, 21.29], [0.0, 9.3, 2.26], [1.9, 7.51, 2.85], [-0.0, 11.71, 3.46], [1.9, 9.9, 4.09], [0.0, 8.1, 4.67], [1.9, 6.31, 5.25], [-0.0, 10.52, 5.84], [1.9, 8.7, 6.48], [-0.0, 6.91, 7.06], [1.9, 11.12, 7.63], [-0.0, 9.36, 8.22], [1.93, 7.49, 8.86], [-0.0, 11.71, 9.5], [1.92, 9.91, 9.95], [-0.0, 8.03, 10.5], [1.89, 6.22, 11.18], [1.92, 9.21, 12.32], [-0.01, 11.15, 12.78], [1.88, 6.9, 13.56], [-0.0, 8.7, 14.28], [1.91, 10.53, 14.66], [-0.0, 6.28, 15.29], [1.92, 8.13, 15.92], [-0.0, 9.97, 16.55], [1.9, 11.72, 17.05], [-0.0, 7.52, 17.68], [1.9, 9.33, 18.3], [-0.0, 11.13, 18.9], [1.9, 6.9, 19.44], [-0.0, 8.7, 20.07], [1.9, 10.52, 20.7], [-0.0, 6.3, 21.28], [3.8, 9.31, 2.26], [5.7, 7.51, 2.84], [3.8, 11.7, 3.47], [5.7, 9.9, 4.1], [3.8, 8.1, 4.67], [5.7, 6.31, 5.24], [3.8, 10.51, 5.87], [5.7, 8.69, 6.49], [3.8, 6.9, 7.06], [5.7, 11.11, 7.64], [3.81, 9.31, 8.26], [5.7, 7.49, 8.91], [3.8, 11.71, 9.48], [5.7, 9.9, 10.0], [3.81, 8.11, 10.75], [5.69, 6.2, 11.18], [5.68, 9.22, 12.35], [3.8, 11.16, 12.79], [5.7, 6.91, 13.54], [3.79, 8.72, 14.05], [5.7, 10.51, 14.63], [3.8, 6.32, 15.27], [5.7, 8.12, 15.89], [3.8, 9.92, 16.47], [5.69, 11.7, 17.05], [3.8, 7.51, 17.67], [5.7, 9.32, 18.29], [3.8, 11.11, 18.87], [5.7, 6.9, 19.44], [3.8, 8.7, 20.07], [5.7, 10.52, 20.69], [3.8, 6.31, 21.28], [-0.0, 8.4, 12.38]]}, "run_times": ["search for forms and paths on the learned potential PET-MAD, 13 runs (108 to 153 atoms): 2 to 482 s each on 8 vCPUs (AMD EPYC, Intel Xeon).", "search for forms and paths on the learned potential PET-MAD (153 atoms): 1,141 s on 16 vCPUs (AMD EPYC).", "r²SCAN relaxations of forms, paths and saddles in the DFT code, 16 runs (108 to 153 atoms): 263 to 3,142 s each on 8 vCPUs (AMD EPYC, Intel Xeon).", "r²SCAN single point, with a search for lower electronic states, in the DFT code, 11 runs (108 to 153 atoms): 33 to 48 s each on one H100.", "PBEsol stresses of the perfect crystal, for its lattice, in the DFT code (1 atoms): 6 s on 16 vCPUs (AMD EPYC).", "PBEsol single point, with a search for lower electronic states, in the DFT code, 4 runs (152 to 153 atoms): 24 to 38 s each on one H100.", "RPBE stresses of the perfect crystal, for its lattice, in the DFT code (1 atoms): 5 s on 16 vCPUs (AMD EPYC).", "RPBE single point, with a search for lower electronic states, in the DFT code, 4 runs (152 to 153 atoms): 25 to 29 s each on one H100.", "r²SCAN single point, with a search for lower electronic states, in the DFT code, 2 runs (108 to 152 atoms): 39 to 40 s each on one H200.", "PBEsol single point, with a search for lower electronic states, in the DFT code (152 atoms): 24 s on one H200.", "RPBE single point, with a search for lower electronic states, in the DFT code (152 atoms): 23 s on one H200.", "PBEsol single point, with a search for lower electronic states, in the DFT code, 4 runs (108 to 109 atoms): 139 to 710 s each on 8 vCPUs (AMD EPYC, Intel Xeon).", "RPBE single point, with a search for lower electronic states, in the DFT code, 4 runs (108 to 109 atoms): 259 to 417 s each on 8 vCPUs (AMD EPYC, Intel Xeon)."]}